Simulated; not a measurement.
{"series": "The size of Si on a site of N in crystals with a gap, at the charge +1", "what_changes": "the host", "about": "These values are gathered from the members' own records, and the series may have further members that aren't given here. A pair of members is compared in the methods that have both. The methods disagree on it if two put it in opposite orders, each by more than any stated margin, and it's otherwise too close to tell if one is within that margin. Signs are counted likewise. A percentage is null where the mean size is within the margin. Agreement between methods doesn't show that they're right.", "quantities": [{"quantity": "the relaxation volume with the Fermi level tied to the conduction band's edge, in Å³", "methods_and_checks": ["Plane-wave PAW DFT, from supercells' stresses, with each method on its own lattice. Against measurements, and as a share of their mean size, HSE06 missed the volumes of 12 dopants in Si, Ge, GaAs and diamond by 20% on average, the pressure shifts of 16 levels in Si, Ge, GaAs and InP by 19%, and the traceless dipoles of 6 defects in Si and diamond by 26%, with every clear sign right. Most of those levels' shifts are largely the band's own. No other host was checked, and so no oxide or nitride."], "members": [{"member": "wurtzite AlN", "HSE06": 23.4, "DD-r²SCAN": 23.3, "r²SCAN": 23.5}, {"member": "β-Si3N4", "HSE06": 17.7, "DD-r²SCAN": 17.6, "r²SCAN": 17.9}], "agreement": {"margin": 0.7, "all methods": {"on_each_member's_sign": {"agree": 2, "disagree": 0}, "on_each_pair's_order": {"agree": 1, "disagree": 0}}, "DD-r²SCAN against HSE06": {"on_each_member's_sign": {"agree": 2, "disagree": 0}, "on_each_pair's_order": {"agree": 1, "disagree": 0}, "mean_difference": -0.1, "mean_absolute_difference_as_percent_of_the_mean_size": 0.5, "mean_absolute_difference_in_changes_between_members_as_percent_of_their_mean_size": 0.0}, "r²SCAN against HSE06": {"on_each_member's_sign": {"agree": 2, "disagree": 0}, "on_each_pair's_order": {"agree": 1, "disagree": 0}, "mean_difference": 0.15, "mean_absolute_difference_as_percent_of_the_mean_size": 0.7, "mean_absolute_difference_in_changes_between_members_as_percent_of_their_mean_size": 1.8}}}]}